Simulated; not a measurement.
{"material": "Pnma TiSi(001) on Immm RbO(011)", "family": "metals on semiconductors and insulators", "design": {"substrate": "RbO", "film": "TiSi", "fit": 1}, "method": "One abrupt interface between two stoichiometric slabs in vacuum, at 0 K, with the film strained to the substrate. Indices are on the axes of each space group's standard setting. Each crystal was relaxed beforehand in r²SCAN+rVV10 in VASP. The learned potential PET-MAD ranked its faces and endings, and with D3 chose the arrangement, and but for magnetic metals and some other magnets set the film's thinning and inner displacements and each slab's far face, which DFT holds as they are. r²SCAN+rVV10 in our DFT code (PAW, 480 eV, dipole correction) relaxed up to 6 Å on each side of the interface, and the same atoms of each slab alone, for up to three pairs of endings. The values are those of the pair with the highest work of separation less the cost of its two cuts, which is the potential's less what the bare slabs gain in DFT. Band edges are those of the unstrained bulk crystals in HSE06, plus any spin–orbit shift from r²SCAN in VASP, lined up by the atoms' potentials in each slab's middle, and followed to the interface along any field there.", "check_against_measurements": {"summary": "The barriers were compared with published measurements on 249 pairs, whatever face was measured and with a pair's two barriers related by its measured gap, and were 0.45 eV off for electrons and 0.53 for holes (root mean square), with the largest misses on wide gaps. Their differences between two substrates under one metal beat predicting none, though for electrons only narrowly without the gaps of over 5 eV, but those between two metals on one substrate didn't: they were 0.44 eV off against 0.38, though 70% of those measured at 0.2 eV or more had the right sign. The works were compared with those of 62 pairs, mostly from liquid drops on ceramics or glass and then raised by 28% (the median by which the solid metals' calculated surface energies exceed their liquids' measured surface tensions), and were 0.76 J/m² too high on average, most of all on nitrides, SiC and diamond, and their differences were worse than predicting none (1.04 against 0.54 J/m²). The dipole is unchecked. Where two metals' barriers were calculated to differ by 0.65 eV or more, the measured difference was typically a third of that, so a ranking of metals is the calculation's, and may not hold in real contacts. The 25 electron barriers that were calculated at 0.6 eV or less, with 1.5 eV or more for holes, were 0.5 eV too low on average. About a fifth of the library was added after this comparison: most of its magnets, ordered alloys and semimetals, every crystal of over 24 atoms, and those with Pr, Nd or a noble gas. Eleven electron barriers with those metals, seven of them Cr's, were then 0.77 eV off, or 0.43 without Cr on BN, which was 2.2 eV too low. Three more were stopped unfinished.", "properties": {"electron barrier": {"bar": "missed, with an error in a change of substrate of 0.63 eV, against a bar of 0.40 and 1.31 for predicting no change", "least_change_taken_as_resolved": "0.65 eV"}, "hole barrier": {"bar": "missed, with an error in a change of substrate of 0.80 eV, against a bar of 0.40 and 1.71 for predicting no change", "least_change_taken_as_resolved": "0.8 eV"}}, "failed": {"a barrier's change between two metals on one substrate": "an error of 0.44 eV, against a bar of 0.40 and 0.38 for predicting no change", "work of separation": "an error in a change of 1.04 J/m², against a bar of 0.45 and 0.54 for predicting no change"}}, "known_limit": "Against measurements of liquid metals on crystals with a gap, this method's works of separation did worse than predicting no change. They are those of ideal, clean faces, and can be many times the measured ones, above all on diamond, SiC and nitrides. Our DFT code often warns that a k-mesh, which is shifted off Γ, lacks the crystal's symmetry. For 107 bulk crystals with that warning, the HSE06 gaps were within 0.1 eV of VASP's. Its effect on the slabs is untested.", "warnings": ["Nothing tests how far the two crystals would react in time, or whether this interface could be grown. Other faces, endings or oxygen contents can give very different values."], "caution": "Some of these results are doubtful; see the notes after them.", "substrate": {"formula": "RbO", "space_group": "Immm", "lattice_lengths_A": [4.14, 5.951, 7.025], "face": "(011)", "cells_in_the_ending": 1, "outer_planes_before_relaxing": "Rb, O at 0.5 Å, O at 1.7 Å, Rb at 2.2 Å", "on_the_relaxed_bare_face": "each element's outermost atom lies at a depth of 0.0 Å for Rb and 0.6 Å for O", "hse06_gap_eV": 3.5, "r2scan_rvv10_gap_without_spin_orbit_coupling_eV": 2.21, "spin_orbit_coupling_included": true, "bare_ionisation_energy_eV": 2.62, "bare_electron_affinity_eV": -0.87}, "film": {"formula": "TiSi", "space_group": "Pnma", "lattice_lengths_A": [6.5, 3.627, 4.988], "face": "(001)", "cells_in_the_ending": 1, "outer_planes_before_relaxing": "TiSi, TiSi at 1.2 Å, TiSi at 2.5 Å", "on_the_relaxed_bare_face": "each element's outermost atom lies at a depth of 0.0 Å for Si and 0.1 Å for Ti", "note": "The lattice lengths are the unstrained crystal's, and the bare levels the strained film's.", "bare_work_function_eV": 4.03}, "fit": "3 cells of TiSi(001) on 4 of RbO(011), with [1-10] along [3-11], in 76.2 Å² and 124 atoms; the film is strained by +4.2% and +3.5% in the plane and −1.6% along its normal", "values": {"electron_barrier_eV": 1.01, "hole_barrier_eV": 2.49, "work_of_separation_J_per_m2": 0.81, "shortest_distance_across_A": 1.86, "interface_dipole_eV": 3.89}, "standard_errors": {}, "definitions": {"electron_barrier_eV": "The substrate's conduction edge less the Fermi level.", "hole_barrier_eV": "The Fermi level less the substrate's valence edge.", "work_of_separation_J_per_m2": "The energy to part the interface into two relaxed slabs, with the film still strained.", "shortest_distance_across_A": "The shortest distance between an atom of the substrate and one of the film.", "interface_dipole_eV": "How far joining raises the film's levels against the substrate's, from where a common vacuum level puts them."}, "search": ["the learned potential PET-MAD, with D3's dispersion, relaxed 32 placings, and has a work of separation of 0.99 J/m² for this one", "RbO ends, before relaxing and in one cell of its face, in Rb, O at 0.5 Å, O at 1.7 Å, Rb at 2.2 Å", "TiSi ends, before relaxing and in one cell of its face, in TiSi, TiSi at 1.2 Å, TiSi at 2.5 Å"], "other_endings": [], "bonding": "shortest distance across 1.86 Å (Ti–O, the film's atom first); contacts within 1.17 times their covalent radii and 0.7 Å of both atoms' shortest: Ti–O 2.6 per nm² at 1.86–1.87 Å, Ti–Rb 5.2 per nm² at 3.30–4.03 Å, Si–Rb 9.2 per nm² at 3.31–3.60 Å", "structure": {"cell_A": [[-6.21, 4.603, 0.0], [-4.14, -9.207, 0.0], [0.0, 0.0, 43.2]], "symbols": "Rb O O Rb Rb O O Rb Rb O O Rb Rb O O Rb Rb O O Rb Rb O O Rb Rb O O Rb Rb O O Rb Rb O O Rb Rb O O Rb Rb O O Rb Rb O O Rb Rb O O Rb Rb O O Rb Rb O O Rb Rb O O Rb Ti Si Si Ti Ti Si Si Ti Ti Si Si Ti Ti Si Si Ti Ti Si Si Ti Ti Si Si Ti Ti Si Si Ti Ti Si Si Ti Ti Si Si Ti Ti Si Si Ti Ti Si Si Ti Ti Si Si Ti Ti Si Si Ti Ti Si Si Ti Ti Si Si Ti", "substrate_atoms": 64, "positions_from_the_learned_potential_A": [[-6.22, -2.98, 6.74], [-6.23, -0.15, 7.29], [-4.16, -3.76, 8.44], [-4.15, -0.96, 8.98], [-4.14, -3.7, 11.31], [-4.14, -0.9, 11.84], [-6.21, -4.52, 13.0], [-6.21, -1.73, 13.53], [-6.21, -4.45, 15.85], [-6.21, -1.66, 16.38], [-6.21, -0.68, 17.54], [-4.16, -2.49, 17.97], [-6.02, -0.35, 20.32], [-4.07, -2.39, 20.73], [-3.96, -1.3, 21.76], [-6.27, -2.75, 22.54], [-2.08, -2.98, 6.74], [-2.09, -0.15, 7.29], [-6.23, 0.84, 8.44], [-6.22, 3.65, 8.98], [-6.21, 0.91, 11.31], [-6.21, 3.7, 11.84], [-2.07, -4.52, 13.0], [-2.07, -1.73, 13.53], [-2.07, -4.45, 15.85], [-2.07, -1.66, 16.38], [-2.07, -0.68, 17.54], [-6.16, 2.15, 17.9], [-1.82, -0.93, 20.36], [-6.15, 1.91, 22.25], [-6.06, 2.07, 23.68], [-2.48, -3.36, 22.84], [-4.15, 1.63, 6.74], [-8.3, -4.75, 7.29], [-2.09, 0.84, 8.44], [-6.22, -5.56, 8.98], [-2.07, 0.91, 11.31], [-6.21, -5.5, 11.84], [-4.14, 0.08, 13.0], [-4.14, 2.88, 13.53], [-4.14, 0.15, 15.85], [-4.14, 2.95, 16.38], [-8.28, -5.28, 17.54], [-6.24, -7.04, 18.0], [-8.86, -5.02, 22.28], [-6.24, -5.74, 22.36], [-6.6, -5.68, 23.76], [-3.59, 0.87, 23.27], [-4.15, -7.58, 6.74], [-4.16, -4.75, 7.29], [-8.3, -3.76, 8.44], [-8.29, -0.96, 8.98], [-8.28, -3.7, 11.31], [-8.28, -0.9, 11.84], [-4.14, -9.13, 13.0], [-4.14, -6.33, 13.53], [-4.14, -9.06, 15.85], [-4.14, -6.26, 16.38], [-4.14, -5.28, 17.54], [-8.27, -2.5, 18.2], [-4.39, -5.15, 20.31], [-8.75, -2.52, 21.08], [-8.34, -1.15, 21.58], [-3.91, -6.63, 23.44], [-1.38, 0.95, 36.38], [-4.48, -5.95, 36.46], [-9.28, -4.47, 35.58], [-6.08, 2.23, 35.39], [-4.05, -6.89, 34.07], [-0.88, -0.14, 34.06], [-5.72, 1.41, 33.01], [-8.9, -5.33, 32.98], [-1.28, 0.74, 31.68], [-4.46, -6.0, 31.6], [-9.29, -4.46, 30.58], [-6.1, 2.27, 30.49], [-4.09, -6.87, 29.23], [-0.9, -0.12, 29.16], [-5.73, 1.41, 28.08], [-8.89, -5.36, 28.12], [-1.22, 0.69, 26.8], [-4.44, -6.0, 26.68], [-9.27, -4.47, 25.73], [-6.21, 2.36, 25.5], [-8.28, -2.12, 36.38], [-7.24, 0.19, 36.46], [-5.83, -2.94, 35.58], [-6.77, -5.44, 35.39], [-6.81, -0.75, 34.07], [-7.78, -3.21, 34.06], [-6.41, -6.26, 33.01], [-5.45, -3.8, 32.98], [-8.18, -2.33, 31.68], [-7.22, 0.14, 31.6], [-5.84, -2.93, 30.58], [-6.81, -5.4, 30.5], [-6.8, -0.72, 29.21], [-7.79, -3.18, 29.17], [-6.41, -6.27, 28.11], [-5.4, -3.83, 28.15], [-8.17, -2.39, 26.8], [-7.22, 0.09, 26.58], [-5.86, -2.9, 25.77], [-6.78, -5.29, 25.55], [-4.83, -0.58, 36.38], [-3.79, 1.72, 36.46], [-2.38, -1.4, 35.58], [-3.32, -3.91, 35.39], [-3.36, 0.78, 34.07], [-4.33, -1.67, 34.06], [-2.96, -4.72, 33.01], [-2.0, -2.26, 32.98], [-4.73, -0.8, 31.68], [-3.77, 1.68, 31.6], [-2.39, -1.39, 30.58], [-3.35, -3.85, 30.53], [-3.39, 0.82, 29.2], [-4.34, -1.65, 29.18], [-2.93, -4.76, 28.2], [-2.01, -2.31, 28.11], [-4.7, -0.85, 26.81], [-3.76, 1.67, 26.61], [-2.4, -1.33, 25.73], [-3.43, -3.63, 25.96]], "relaxed_positions_A": [[-6.22, -2.98, 6.74], [-6.23, -0.15, 7.29], [-4.16, -3.76, 8.44], [-4.15, -0.96, 8.98], [-4.14, -3.7, 11.31], [-4.14, -0.9, 11.84], [-6.21, -4.52, 13.0], [-6.21, -1.73, 13.53], [-6.21, -4.45, 15.85], [-6.21, -1.66, 16.38], [-6.21, -0.68, 17.54], [-4.16, -2.5, 17.99], [-5.99, -0.32, 20.36], [-4.06, -2.39, 20.7], [-3.96, -1.34, 21.76], [-6.29, -2.82, 22.51], [-2.08, -2.98, 6.74], [-2.09, -0.15, 7.29], [-6.23, 0.84, 8.44], [-6.22, 3.65, 8.98], [-6.21, 0.91, 11.31], [-6.21, 3.7, 11.84], [-2.07, -4.52, 13.0], [-2.07, -1.73, 13.53], [-2.07, -4.45, 15.85], [-2.07, -1.66, 16.38], [-2.07, -0.68, 17.54], [-6.17, 2.15, 17.94], [-1.78, -0.94, 20.47], [-6.13, 1.84, 22.2], [-6.12, 2.07, 23.63], [-2.45, -3.45, 22.85], [-4.15, 1.63, 6.74], [-8.3, -4.75, 7.29], [-2.09, 0.84, 8.44], [-6.22, -5.56, 8.98], [-2.07, 0.91, 11.31], [-6.21, -5.5, 11.84], [-4.14, 0.08, 13.0], [-4.14, 2.88, 13.53], [-4.14, 0.15, 15.85], [-4.14, 2.95, 16.38], [-8.28, -5.28, 17.54], [-6.23, -7.05, 18.03], [-8.88, -5.06, 22.32], [-6.26, -5.81, 22.34], [-6.6, -5.67, 23.73], [-3.65, 0.82, 23.3], [-4.15, -7.58, 6.74], [-4.16, -4.75, 7.29], [-8.3, -3.76, 8.44], [-8.29, -0.96, 8.98], [-8.28, -3.7, 11.31], [-8.28, -0.9, 11.84], [-4.14, -9.13, 13.0], [-4.14, -6.33, 13.53], [-4.14, -9.06, 15.85], [-4.14, -6.26, 16.38], [-4.14, -5.28, 17.54], [-8.27, -2.49, 18.29], [-4.44, -5.15, 20.32], [-8.81, -2.61, 21.07], [-8.35, -1.22, 21.39], [-3.9, -6.62, 23.43], [-1.37, 0.96, 36.39], [-4.47, -5.95, 36.48], [-9.28, -4.47, 35.59], [-6.08, 2.23, 35.4], [-4.05, -6.89, 34.09], [-0.88, -0.13, 34.08], [-5.72, 1.42, 33.03], [-8.9, -5.33, 33.0], [-1.28, 0.74, 31.7], [-4.46, -5.99, 31.62], [-9.29, -4.46, 30.6], [-6.1, 2.28, 30.5], [-4.09, -6.88, 29.22], [-0.9, -0.13, 29.17], [-5.73, 1.41, 28.06], [-8.9, -5.35, 28.12], [-1.22, 0.71, 26.82], [-4.46, -5.94, 26.66], [-9.28, -4.46, 25.73], [-6.22, 2.4, 25.46], [-8.27, -2.11, 36.39], [-7.23, 0.19, 36.48], [-5.83, -2.93, 35.59], [-6.77, -5.44, 35.4], [-6.81, -0.75, 34.09], [-7.78, -3.2, 34.08], [-6.41, -6.25, 33.03], [-5.45, -3.79, 33.0], [-8.18, -2.33, 31.7], [-7.22, 0.15, 31.62], [-5.84, -2.92, 30.6], [-6.8, -5.38, 30.52], [-6.8, -0.73, 29.19], [-7.79, -3.19, 29.17], [-6.42, -6.26, 28.11], [-5.4, -3.82, 28.16], [-8.19, -2.38, 26.81], [-7.25, 0.15, 26.55], [-5.87, -2.86, 25.8], [-6.79, -5.26, 25.54], [-4.82, -0.58, 36.39], [-3.78, 1.73, 36.48], [-2.38, -1.4, 35.59], [-3.32, -3.91, 35.4], [-3.36, 0.79, 34.09], [-4.33, -1.67, 34.08], [-2.96, -4.72, 33.03], [-2.0, -2.26, 33.0], [-4.73, -0.79, 31.7], [-3.77, 1.68, 31.62], [-2.39, -1.39, 30.6], [-3.35, -3.84, 30.55], [-3.39, 0.82, 29.19], [-4.33, -1.65, 29.19], [-2.93, -4.76, 28.2], [-2.02, -2.3, 28.13], [-4.69, -0.82, 26.84], [-3.78, 1.73, 26.6], [-2.39, -1.31, 25.74], [-3.47, -3.57, 25.98]], "largest_force_eV_per_A": 0.067}, "notes_on_the_results": {"warnings": ["The slab of RbO carries a field, by which its levels are put 0.27 eV lower at the interface than in its middle. The values are less sure for that.", "The joined cell has rearranged, moving an atom of Rb in RbO by 2.0 Å, and another search could end elsewhere."]}, "run_times": ["structure search with the learned potential PET-MAD and D3 (124 atoms): 334 s on 16 vCPUs (AMD EPYC).", "r²SCAN+rVV10 potentials and edges of a bulk crystal in our DFT code (4 atoms): 5 s on 16 vCPUs (AMD EPYC).", "HSE06 band edges of a bulk crystal in our DFT code (4 atoms): 6 s on 16 vCPUs (AMD EPYC).", "r²SCAN+rVV10 relaxation of a slab in our DFT code (124 atoms): 1,481 s on 16 vCPUs (Intel Xeon).", "r²SCAN+rVV10 single point of a slab in our DFT code (124 atoms): 1,889 s on 16 vCPUs (Intel Xeon).", "r²SCAN+rVV10 relaxation of a slab in our DFT code, 2 runs (60 to 64 atoms): 48 to 55 s each on 16 vCPUs (Intel Xeon).", "r²SCAN+rVV10 single point of a slab in our DFT code, 2 runs (60 to 64 atoms): 77 to 88 s each on 16 vCPUs (Intel Xeon)."]}